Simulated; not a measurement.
{"formula": "LaCm2N3", "space_group": "C2/m", "property": "orbital make-up of the electronic states", "method": {"name": "r²SCAN, with Löwdin's projections of the states", "program": "our DFT code", "known_error": "In our tests on 61 crystals, our DFT code and VASP agreed within 0.05 eV on a centre and 1 point on a share nine times in ten, but another choice of orbitals often changes a share by 10 to 60% of itself, and typically moves a centre by 0.1 eV, or by 0.3 for an early metal's d and 0.7 for a metal's p."}, "notes": ["Our DFT code projects the states on free atoms' orbitals, made orthogonal by Löwdin's method, and our own script averages over energy, so counts and shares are approximate.", "A shell's centre is the mean energy of the middle 80% of its filled states, over all its element's atoms, and its marks are the means around their 10% and 90% points. Its count includes its share of the bonds, so a formally empty shell has one too.", "What a shell has below the lowest energy that is counted, as in the 2s bands of N, O and F, is left out, so its count can be short.", "Energies are from the Fermi level, and states are counted down to −12 eV. A shell may have gaps between its marks, so its centre is a mean and needn't be a level. Weight in a distant band can pull a mark far out, and the centre too.", "In reality the 5f states of Cm are much changed by spin–orbit coupling and by correlation, which are left out, so their figures are only a rough guide.", "Densities of states are of both spins, and are converged to about 5%, except beside narrow peaks and in dips. Those at the Fermi level are averaged over about 0.1 eV, so beside a steep edge they take in its tail.", "The rest of the states lies in shells that aren't named, such as most elements' outer s, or in no orbital, as between the atoms. Most metals' empty p shells aren't projected on, so their neighbours' counts and shares take in part of that weight.", "The d shells of La and Cm are wide enough to take in part of the neighbours' states, so their weight in the filled states and at the Fermi level can be too high.", "The f shell of La is empty in the free atom, so its count is mixed in from other states, and its weight in the filled states and at the Fermi level depends much on the projection.", "The remaining notes are on the crystal's structure and ground state.", "Nearly all the compounds of Cm from which the hull is built are copies of like elements' compounds, so a missing competing phase is likelier than usual.", "r²SCAN can choose the wrong magnetic order in a metal."], "caution": "The crystal's structure or ground state is in some doubt; see the notes after the results.", "structure": {"cell": {"a": 6.275, "b": 10.87, "c": 6.28, "beta": 109.44}, "sites": [["La", "4g", 0, 0.333, 0], ["Cm", "2a", 0, 0, 0], ["Cm", "2d", 0, 0.5, 0.5], ["Cm", "4h", 0, 0.1648, 0.5], ["N", "4i", 0.2387, 0, 0.7414], ["N", "8j", 0.2479, 0.1622, 0.2568]], "relaxed_in": "r²SCAN", "starting_structure": "a guess, made by putting other elements into another crystal's structure, with its cell estimated from like compounds, by learned potentials and a fit to DFT's volumes"}, "values": {"filled_shells": {"La 5d": {"electrons_per_atom": 1.4, "centre_eV": -2.41, "lower_mark_eV": -3.9, "upper_mark_eV": -1.0}, "La 4f": {"electrons_per_atom": 0.2, "centre_eV": -1.95, "lower_mark_eV": -3.5, "upper_mark_eV": -0.6}, "Cm 6d": {"electrons_per_atom": 1.4, "centre_eV": -2.41, "lower_mark_eV": -3.8, "upper_mark_eV": -1.2}, "Cm 5f": {"electrons_per_atom": 7.1, "centre_eV": -2.53, "lower_mark_eV": -3.2, "upper_mark_eV": -1.7}, "N 2p": {"electrons_per_atom": 4.0, "centre_eV": -2.33, "lower_mark_eV": -3.7, "upper_mark_eV": -1.2}}, "states_at_the_fermi_level_per_eV_per_atom": 0.07, "mean_states_per_eV_per_atom_in_ranges_from_the_fermi_level": {"−1.5 to 0 eV": 0.49, "−0.3 to 0 eV": 0.085, "0 to 0.3 eV": 0.076, "0 to 1.5 eV": 0.2}, "shares_at_the_fermi_level_percent": {"N 2p": 51, "Cm 5f": 18, "Cm 6d": 15, "La 5d": 9, "La 4f": 5, "the rest": 3}, "states_at_the_fermi_level_per_eV_per_atom_of_its_element": {"La 5d": 0.039, "La 4f": 0.02, "Cm 6d": 0.03, "Cm 5f": 0.037, "N 2p": 0.071}}, "ground_state": {"method": "r²SCAN", "program": "our DFT code", "energy_above_hull_meV_per_atom": 22, "magnetic_order": "ferromagnetic"}, "notes_on_the_results": {"notes": ["Within 1.5 eV of the Fermi level the density of states, per eV and atom and averaged over about 0.1 eV, is highest (1.45) at the lower end of that range. Within 1.5 eV of the Fermi level it is lowest (0.062) at −0.05 eV.", "The remaining notes are on the crystal's structure and ground state.", "The ground state's bands, in r²SCAN, touch or overlap only slightly, and that functional can close a real gap."]}, "run_times": {"this_property": ["Our DFT code, r²SCAN single point with density of states (12 atoms, 294 k-points, 1,859-point k-mesh for the density of states, spin-polarised): 2.9 min on 16 vCPUs (Intel Xeon)."]}}